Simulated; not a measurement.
{"material": "P4₂/mnm MgF₂(100) on R-3c Al₂O₃(01-12)", "family": "junctions of semiconductors and insulators", "design": {"substrate": "Al2O3", "film": "MgF2", "fit": 1}, "method": "One abrupt interface between two stoichiometric slabs in vacuum, at 0 K, with the film strained to the substrate. Indices are on the axes of each space group's standard setting. Each crystal was relaxed beforehand in r²SCAN+rVV10 in VASP. The learned potential PET-MAD ranked its faces and endings, and with D3 chose the arrangement, and but for magnetic metals and some other magnets set the film's thinning and inner displacements and each slab's far face, which DFT holds as they are. r²SCAN+rVV10 in our DFT code (PAW, 480 eV, dipole correction) relaxed up to 6 Å on each side of the interface, and the same atoms of each slab alone, for up to three pairs of endings. The values are those of the pair with the highest work of separation less the cost of its two cuts, which is the potential's less what the bare slabs gain in DFT. Band edges are those of the unstrained bulk crystals in HSE06, plus any spin–orbit shift from r²SCAN in VASP, lined up by the atoms' potentials in each slab's middle, and followed to the interface along any field there.", "check_against_measurements": {"summary": "The valence offsets were compared with published measurements on 103 pairs, whatever face was measured, and the conduction offsets on 40, many of them derived from measured gaps. They were 0.91 and 0.93 eV off (root mean square). Half of the valence offsets were within 0.38 eV, but 19 missed by over 1 eV, and the worst by 3.9 eV. Sorted afterwards, those with a face that is said to be made neutral by a partly filled plane, or with a warning of a field, did no better than predicting no change, and those with a gap of over 6 eV were about 1.2 eV off. The work and the dipole are unchecked. About a fifth of the library was added after this comparison: most of its magnets, ordered alloys and semimetals, every crystal of over 24 atoms, and those with Pr, Nd or a noble gas.", "properties": {"valence offset": {"bar": "missed, with a mean error in a change of 0.92 eV, against a bar of 0.35 and 1.76 for predicting no change", "least_change_taken_as_resolved": "0.95 eV"}, "conduction offset": {"bar": "missed, with a mean error in a change of 0.70 eV, against a bar of 0.35 and 1.42 for predicting no change", "least_change_taken_as_resolved": "0.95 eV"}}}, "known_limit": "Our DFT code often warns that a k-mesh, which is shifted off Γ, lacks the crystal's symmetry. For 107 bulk crystals with that warning, the HSE06 gaps were within 0.1 eV of VASP's. Its effect on the slabs is untested.", "warnings": ["Nothing tests how far the two crystals would react in time, or whether this interface could be grown. Other faces, endings or oxygen contents can give very different values."], "caution": "Some of these results are doubtful; see the notes after them.", "substrate": {"formula": "Al2O3", "space_group": "R-3c", "lattice_lengths_A": [4.749, 4.749, 12.952], "face": "(01-12)", "cells_in_the_ending": 1, "outer_planes_before_relaxing": "O₂, Al₂ at 0.4 Å, O₂ at 1.1 Å, Al₂ at 1.8 Å", "on_the_relaxed_bare_face": "each element's outermost atom lies at a depth of 0.0 Å for O and 0.4 Å for Al", "hse06_gap_eV": 8.2, "r2scan_rvv10_gap_without_spin_orbit_coupling_eV": 7.18, "spin_orbit_coupling_included": false, "bare_ionisation_energy_eV": 8.26, "bare_electron_affinity_eV": 0.06}, "film": {"formula": "MgF2", "space_group": "P4_2/mnm", "lattice_lengths_A": [4.586, 4.586, 3.027], "face": "(100)", "cells_in_the_ending": 1, "outer_planes_before_relaxing": "F, Mg at 0.9 Å, F at 1.8 Å, F at 2.3 Å", "on_the_relaxed_bare_face": "each element's outermost atom lies at a depth of 0.0 Å for F and 1.0 Å for Mg", "note": "The lattice lengths are the unstrained crystal's, and the bare levels the strained film's.", "hse06_gap_eV": 9.63, "r2scan_rvv10_gap_without_spin_orbit_coupling_eV": 8.14, "spin_orbit_coupling_included": false, "bare_ionisation_energy_eV": 11.64, "bare_electron_affinity_eV": 2.01}, "fit": "5 cells of MgF₂(100) on 3 of Al₂O₃(01-12), with [010] along [2-1-10], in 72.9 Å² and 270 atoms; the film is strained by +3.5% and +1.4% in the plane and −2.8% along its normal", "values": {"valence_offset_eV": -2.38, "conduction_offset_eV": -0.94, "work_of_separation_J_per_m2": 1.68, "shortest_distance_across_A": 1.75, "interface_dipole_eV": 1.01, "alignment": "staggered (type II), with the lower conduction edge in MgF₂ and the higher valence edge in Al₂O₃"}, "standard_errors": {}, "definitions": {"valence_offset_eV": "The film's valence edge less the substrate's.", "conduction_offset_eV": "The film's conduction edge less the substrate's.", "work_of_separation_J_per_m2": "The energy to part the interface into two relaxed slabs, with the film still strained.", "shortest_distance_across_A": "The shortest distance between an atom of the substrate and one of the film.", "interface_dipole_eV": "How far joining raises the film's levels against the substrate's, from where a common vacuum level puts them."}, "search": ["the learned potential PET-MAD, with D3's dispersion, relaxed 32 placings, and has a work of separation of 1.63 J/m² for this one", "Al₂O₃ ends, before relaxing and in one cell of its face, in O₂, Al₂ at 0.4 Å, O₂ at 1.1 Å, Al₂ at 1.8 Å", "MgF₂ ends, before relaxing and in one cell of its face, in F, Mg at 0.9 Å, F at 1.8 Å, F at 2.3 Å"], "other_endings": [], "bonding": "shortest distance across 1.75 Å (F–Al, the film's atom first); contacts within 1.17 times their covalent radii and 0.7 Å of both atoms' shortest: F–Al 6.9 per nm² at 1.75–1.85 Å, Mg–O 6.9 per nm² at 1.97–2.17 Å", "structure": {"cell_A": [[4.749, 0.0, 0.0], [0.0, 15.344, 0.0], [0.0, 0.0, 48.0]], "symbols": "O O Al Al O O Al Al O O O O Al Al O O Al Al O O O O Al Al O O Al Al O O O O Al Al O O Al Al O O O O Al Al O O Al Al O O O O Al Al O O Al Al O O O O Al Al O O Al Al O O O O Al Al O O Al Al O O O O Al Al O O Al Al O O O O Al Al O O Al Al O O O O Al Al O O Al Al O O O O Al Al O O Al Al O O O O Al Al O O Al Al O O O O Al Al O O Al Al O O O O Al Al O O Al Al O O F Mg F F Mg F F Mg F F Mg F F Mg F F Mg F F Mg F F Mg F F Mg F F Mg F F Mg F F Mg F F Mg F F Mg F F Mg F F Mg F F Mg F F Mg F F Mg F F Mg F F Mg F F Mg F F Mg F F Mg F F Mg F F Mg F F Mg F F Mg F F Mg F F Mg F F Mg F F Mg F F Mg F F Mg F F Mg F F Mg F F Mg F F Mg F F Mg F F Mg F", "substrate_atoms": 150, "positions_from_the_learned_potential_A": [[3.14, 1.02, 6.63], [3.98, 3.57, 6.63], [4.61, 0.12, 7.04], [2.51, 2.68, 7.04], [1.44, 4.15, 7.54], [0.93, 1.6, 7.54], [2.36, 0.47, 8.32], [0.02, 3.03, 8.32], [4.01, 4.85, 8.77], [3.11, 2.29, 8.77], [0.74, 3.12, 10.04], [1.64, 0.56, 10.04], [2.38, 2.35, 10.43], [4.75, 4.91, 10.43], [3.83, 1.23, 11.14], [3.29, 3.79, 11.14], [0.0, 2.68, 11.84], [2.37, 0.12, 11.84], [1.65, 1.91, 12.2], [0.73, 4.47, 12.2], [3.1, 0.21, 13.54], [4.02, 2.76, 13.54], [4.75, 4.55, 13.9], [2.37, 2.0, 13.9], [1.45, 3.44, 14.61], [0.92, 0.88, 14.61], [2.37, 4.88, 15.32], [0.0, 2.32, 15.32], [4.02, 4.11, 15.67], [3.1, 1.56, 15.67], [0.73, 2.41, 17.02], [1.65, 4.97, 17.02], [2.37, 1.64, 17.37], [4.75, 4.2, 17.37], [3.83, 0.52, 18.08], [3.29, 3.08, 18.07], [0.01, 1.96, 18.8], [2.38, 4.52, 18.77], [1.66, 1.2, 19.16], [0.73, 3.77, 19.15], [3.11, 4.63, 20.47], [4.03, 2.05, 20.48], [0.01, 3.83, 20.87], [2.38, 1.31, 20.89], [1.47, 2.76, 21.55], [0.92, 0.17, 21.58], [2.42, 4.22, 22.25], [4.73, 1.64, 22.28], [4.03, 3.41, 22.58], [3.14, 0.83, 22.65], [3.14, 6.13, 6.63], [3.98, 8.69, 6.63], [4.61, 5.24, 7.04], [2.51, 7.79, 7.04], [1.44, 9.27, 7.54], [0.93, 6.71, 7.54], [2.36, 5.59, 8.32], [0.02, 8.15, 8.32], [4.01, 9.96, 8.77], [3.11, 7.41, 8.77], [0.74, 8.23, 10.04], [1.64, 5.68, 10.04], [2.38, 7.46, 10.43], [4.75, 10.02, 10.43], [3.83, 6.35, 11.14], [3.29, 8.91, 11.14], [0.0, 7.79, 11.84], [2.37, 5.23, 11.84], [1.65, 7.02, 12.2], [0.73, 9.58, 12.2], [3.1, 5.32, 13.54], [4.02, 7.88, 13.54], [4.75, 9.67, 13.9], [2.37, 7.11, 13.9], [1.45, 8.55, 14.61], [0.92, 6.0, 14.61], [2.37, 10.0, 15.32], [0.0, 7.44, 15.32], [4.02, 9.23, 15.67], [3.1, 6.67, 15.67], [0.73, 7.53, 17.02], [1.65, 10.08, 17.02], [2.37, 6.76, 17.37], [4.75, 9.32, 17.37], [3.82, 5.64, 18.05], [3.29, 8.21, 18.05], [4.75, 7.09, 18.74], [2.38, 9.66, 18.78], [1.63, 6.3, 19.12], [0.73, 8.88, 19.14], [3.13, 9.73, 20.46], [3.98, 7.14, 20.37], [0.03, 9.02, 20.85], [2.36, 6.38, 20.8], [1.45, 7.81, 21.48], [0.93, 5.31, 21.61], [2.46, 9.23, 22.15], [4.66, 6.78, 22.01], [4.03, 8.39, 22.52], [3.16, 6.0, 22.64], [3.14, 11.25, 6.63], [3.98, 13.8, 6.63], [4.61, 10.35, 7.04], [2.51, 12.91, 7.04], [1.44, 14.38, 7.54], [0.93, 11.83, 7.54], [2.36, 10.7, 8.32], [0.02, 13.26, 8.32], [4.01, 15.08, 8.77], [3.11, 12.52, 8.77], [0.74, 13.35, 10.04], [1.64, 10.79, 10.04], [2.38, 12.58, 10.43], [4.75, 15.13, 10.43], [3.83, 11.46, 11.14], [3.29, 14.02, 11.14], [0.0, 12.9, 11.84], [2.37, 10.35, 11.84], [1.65, 12.14, 12.2], [0.73, 14.69, 12.2], [3.1, 10.43, 13.54], [4.02, 12.99, 13.54], [4.75, 14.78, 13.9], [2.37, 12.22, 13.9], [1.45, 13.67, 14.61], [0.92, 11.11, 14.61], [2.37, 15.11, 15.32], [0.0, 12.55, 15.32], [4.02, 14.34, 15.67], [3.1, 11.79, 15.67], [0.73, 12.64, 17.02], [1.65, 15.2, 17.02], [2.37, 11.87, 17.37], [4.75, 14.43, 17.37], [3.83, 10.76, 18.08], [3.29, 13.32, 18.09], [4.74, 12.2, 18.83], [2.38, 14.75, 18.82], [1.65, 11.43, 19.17], [0.73, 13.98, 19.17], [3.12, 14.82, 20.52], [4.01, 12.28, 20.54], [0.0, 14.03, 20.91], [2.37, 11.53, 20.92], [1.41, 12.96, 21.65], [0.98, 10.39, 21.62], [2.41, 14.45, 22.24], [4.74, 11.84, 22.46], [3.84, 13.46, 22.81], [3.21, 10.87, 22.75], [4.37, 10.1, 41.37], [0.19, 11.64, 40.39], [1.26, 10.1, 39.53], [3.56, 11.63, 39.01], [2.63, 10.1, 38.11], [1.71, 11.64, 37.22], [4.09, 10.1, 36.77], [0.26, 11.64, 35.87], [1.18, 10.1, 34.98], [3.56, 11.63, 34.52], [2.63, 10.1, 33.64], [1.71, 11.64, 32.75], [4.08, 10.1, 32.29], [0.26, 11.64, 31.41], [1.18, 10.1, 30.52], [3.56, 11.63, 30.06], [2.63, 10.1, 29.18], [1.71, 11.63, 28.3], [4.07, 10.1, 27.78], [0.28, 11.65, 26.95], [1.24, 10.13, 26.09], [3.57, 11.7, 25.54], [2.56, 10.31, 24.67], [1.01, 11.67, 23.97], [4.37, 13.17, 41.37], [0.19, 14.7, 40.39], [1.26, 13.17, 39.53], [3.56, 14.7, 39.01], [2.63, 13.17, 38.11], [1.71, 14.7, 37.22], [4.09, 13.17, 36.77], [0.26, 14.71, 35.87], [1.18, 13.17, 34.98], [3.56, 14.7, 34.52], [2.63, 13.17, 33.64], [1.71, 14.71, 32.75], [4.08, 13.17, 32.29], [0.26, 14.71, 31.41], [1.18, 13.17, 30.52], [3.56, 14.7, 30.06], [2.63, 13.17, 29.18], [1.69, 14.69, 28.32], [4.06, 13.17, 27.78], [0.28, 14.7, 26.94], [1.27, 13.18, 26.1], [3.64, 14.82, 25.51], [2.8, 13.26, 24.74], [1.65, 14.52, 23.9], [4.37, 0.89, 41.37], [0.19, 2.43, 40.39], [1.26, 0.9, 39.53], [3.56, 2.43, 39.01], [2.63, 0.89, 38.11], [1.71, 2.43, 37.22], [4.09, 0.9, 36.77], [0.26, 2.43, 35.87], [1.18, 0.89, 34.98], [3.56, 2.43, 34.52], [2.63, 0.89, 33.64], [1.71, 2.43, 32.75], [4.08, 0.9, 32.29], [0.26, 2.43, 31.41], [1.18, 0.89, 30.52], [3.56, 2.43, 30.06], [2.63, 0.89, 29.18], [1.7, 2.46, 28.28], [4.06, 0.86, 27.85], [0.19, 2.37, 27.0], [1.24, 0.88, 26.18], [3.5, 2.34, 25.52], [2.43, 0.95, 24.6], [0.72, 1.69, 23.88], [4.37, 3.96, 41.37], [0.19, 5.5, 40.39], [1.26, 3.96, 39.53], [3.56, 5.5, 39.01], [2.63, 3.96, 38.11], [1.71, 5.5, 37.22], [4.09, 3.96, 36.77], [0.26, 5.5, 35.87], [1.18, 3.96, 34.98], [3.56, 5.49, 34.52], [2.63, 3.96, 33.64], [1.71, 5.5, 32.75], [4.08, 3.97, 32.29], [0.26, 5.5, 31.41], [1.18, 3.96, 30.52], [3.56, 5.49, 30.06], [2.63, 3.96, 29.18], [1.74, 5.51, 28.23], [4.04, 4.0, 27.83], [0.3, 5.52, 26.9], [0.78, 3.89, 25.94], [3.82, 5.65, 25.3], [4.14, 3.86, 24.48], [2.02, 4.1, 23.94], [4.37, 7.03, 41.37], [0.19, 8.57, 40.39], [1.26, 7.03, 39.53], [3.56, 8.57, 39.01], [2.63, 7.03, 38.11], [1.71, 8.57, 37.22], [4.09, 7.03, 36.77], [0.26, 8.57, 35.87], [1.18, 7.03, 34.98], [3.56, 8.56, 34.52], [2.63, 7.03, 33.64], [1.71, 8.57, 32.75], [4.08, 7.04, 32.29], [0.26, 8.57, 31.41], [1.18, 7.03, 30.52], [3.56, 8.56, 30.06], [2.63, 7.03, 29.18], [1.72, 8.54, 28.24], [4.1, 7.05, 27.73], [0.3, 8.57, 26.85], [1.3, 7.02, 25.84], [3.68, 8.67, 25.41], [2.82, 7.12, 24.46], [1.78, 8.76, 23.79]], "relaxed_positions_A": [[3.14, 1.02, 6.63], [3.98, 3.57, 6.63], [4.61, 0.12, 7.04], [2.51, 2.68, 7.04], [1.44, 4.15, 7.54], [0.93, 1.6, 7.54], [2.36, 0.47, 8.32], [0.02, 3.03, 8.32], [4.01, 4.85, 8.77], [3.11, 2.29, 8.77], [0.74, 3.12, 10.04], [1.64, 0.56, 10.04], [2.38, 2.35, 10.43], [4.75, 4.91, 10.43], [3.83, 1.23, 11.14], [3.29, 3.79, 11.14], [0.0, 2.68, 11.84], [2.37, 0.12, 11.84], [1.65, 1.91, 12.2], [0.73, 4.47, 12.2], [3.1, 0.21, 13.54], [4.02, 2.76, 13.54], [4.75, 4.55, 13.9], [2.37, 2.0, 13.9], [1.45, 3.44, 14.61], [0.92, 0.88, 14.61], [2.37, 4.88, 15.32], [0.0, 2.32, 15.32], [4.02, 4.11, 15.67], [3.1, 1.56, 15.67], [0.73, 2.41, 17.02], [1.65, 4.97, 17.02], [2.37, 1.64, 17.37], [4.75, 4.2, 17.37], [3.83, 0.52, 18.09], [3.29, 3.08, 18.08], [0.0, 1.96, 18.8], [2.37, 4.52, 18.77], [1.65, 1.2, 19.17], [0.72, 3.76, 19.15], [3.1, 4.63, 20.48], [4.02, 2.06, 20.49], [-0.01, 3.84, 20.86], [2.38, 1.31, 20.89], [1.45, 2.76, 21.57], [0.91, 0.17, 21.6], [2.41, 4.25, 22.26], [4.73, 1.64, 22.27], [3.98, 3.41, 22.61], [3.15, 0.84, 22.66], [3.14, 6.13, 6.63], [3.98, 8.69, 6.63], [4.61, 5.24, 7.04], [2.51, 7.79, 7.04], [1.44, 9.27, 7.54], [0.93, 6.71, 7.54], [2.36, 5.59, 8.32], [0.02, 8.15, 8.32], [4.01, 9.96, 8.77], [3.11, 7.41, 8.77], [0.74, 8.23, 10.04], [1.64, 5.68, 10.04], [2.38, 7.46, 10.43], [4.75, 10.02, 10.43], [3.83, 6.35, 11.14], [3.29, 8.91, 11.14], [0.0, 7.79, 11.84], [2.37, 5.23, 11.84], [1.65, 7.02, 12.2], [0.73, 9.58, 12.2], [3.1, 5.32, 13.54], [4.02, 7.88, 13.54], [4.75, 9.67, 13.9], [2.37, 7.11, 13.9], [1.45, 8.55, 14.61], [0.92, 6.0, 14.61], [2.37, 10.0, 15.32], [0.0, 7.44, 15.32], [4.02, 9.23, 15.67], [3.1, 6.67, 15.67], [0.73, 7.53, 17.02], [1.65, 10.08, 17.02], [2.37, 6.76, 17.37], [4.75, 9.32, 17.37], [3.82, 5.64, 18.06], [3.29, 8.21, 18.06], [4.75, 7.09, 18.74], [2.38, 9.66, 18.78], [1.63, 6.31, 19.12], [0.73, 8.89, 19.14], [3.13, 9.74, 20.47], [3.98, 7.15, 20.37], [0.03, 9.02, 20.85], [2.36, 6.39, 20.79], [1.45, 7.81, 21.48], [0.91, 5.32, 21.57], [2.46, 9.22, 22.17], [4.66, 6.78, 22.0], [4.03, 8.39, 22.52], [3.15, 6.0, 22.63], [3.14, 11.25, 6.63], [3.98, 13.8, 6.63], [4.61, 10.35, 7.04], [2.51, 12.91, 7.04], [1.44, 14.38, 7.54], [0.93, 11.83, 7.54], [2.36, 10.7, 8.32], [0.02, 13.26, 8.32], [4.01, 15.08, 8.77], [3.11, 12.52, 8.77], [0.74, 13.35, 10.04], [1.64, 10.79, 10.04], [2.38, 12.58, 10.43], [4.75, 15.13, 10.43], [3.83, 11.46, 11.14], [3.29, 14.02, 11.14], [0.0, 12.9, 11.84], [2.37, 10.35, 11.84], [1.65, 12.14, 12.2], [0.73, 14.69, 12.2], [3.1, 10.43, 13.54], [4.02, 12.99, 13.54], [4.75, 14.78, 13.9], [2.37, 12.22, 13.9], [1.45, 13.67, 14.61], [0.92, 11.11, 14.61], [2.37, 15.11, 15.32], [0.0, 12.55, 15.32], [4.02, 14.34, 15.67], [3.1, 11.79, 15.67], [0.73, 12.64, 17.02], [1.65, 15.2, 17.02], [2.37, 11.87, 17.37], [4.75, 14.43, 17.37], [3.83, 10.76, 18.08], [3.29, 13.31, 18.1], [4.74, 12.2, 18.83], [2.37, 14.75, 18.82], [1.64, 11.43, 19.18], [0.73, 13.98, 19.19], [3.11, 14.82, 20.53], [4.01, 12.27, 20.55], [-0.0, 14.02, 20.91], [2.37, 11.53, 20.92], [1.41, 12.96, 21.66], [0.98, 10.39, 21.64], [2.4, 14.45, 22.25], [4.75, 11.83, 22.47], [3.84, 13.46, 22.81], [3.21, 10.86, 22.79], [4.4, 10.06, 41.38], [0.21, 11.6, 40.4], [1.29, 10.07, 39.54], [3.59, 11.6, 39.02], [2.65, 10.06, 38.12], [1.73, 11.6, 37.23], [4.11, 10.06, 36.78], [0.28, 11.6, 35.87], [1.2, 10.06, 34.99], [3.58, 11.6, 34.53], [2.66, 10.06, 33.64], [1.73, 11.6, 32.75], [4.11, 10.07, 32.3], [0.28, 11.6, 31.41], [1.2, 10.06, 30.53], [3.58, 11.6, 30.07], [2.66, 10.06, 29.18], [1.73, 11.59, 28.32], [4.11, 10.06, 27.79], [0.32, 11.62, 26.94], [1.28, 10.1, 26.1], [3.58, 11.67, 25.57], [2.62, 10.25, 24.69], [1.02, 11.69, 23.99], [4.4, 13.13, 41.38], [0.21, 14.67, 40.4], [1.29, 13.13, 39.54], [3.59, 14.67, 39.02], [2.65, 13.13, 38.12], [1.73, 14.67, 37.23], [4.11, 13.13, 36.78], [0.28, 14.67, 35.87], [1.2, 13.13, 34.99], [3.58, 14.66, 34.53], [2.66, 13.13, 33.64], [1.73, 14.67, 32.75], [4.11, 13.14, 32.3], [0.28, 14.67, 31.41], [1.2, 13.13, 30.53], [3.58, 14.66, 30.07], [2.66, 13.13, 29.18], [1.71, 14.66, 28.33], [4.09, 13.14, 27.8], [0.31, 14.67, 26.92], [1.31, 13.15, 26.13], [3.65, 14.78, 25.52], [2.8, 13.21, 24.7], [1.66, 14.54, 23.92], [4.4, 0.86, 41.38], [0.21, 2.39, 40.4], [1.29, 0.86, 39.54], [3.59, 2.39, 39.02], [2.65, 0.86, 38.12], [1.73, 2.39, 37.23], [4.11, 0.86, 36.78], [0.28, 2.39, 35.87], [1.2, 0.86, 34.99], [3.58, 2.39, 34.53], [2.66, 0.86, 33.64], [1.73, 2.39, 32.75], [4.11, 0.86, 32.3], [0.28, 2.39, 31.41], [1.2, 0.86, 30.53], [3.58, 2.39, 30.07], [2.66, 0.86, 29.18], [1.7, 2.4, 28.34], [4.07, 0.82, 27.85], [0.21, 2.35, 27.04], [1.28, 0.87, 26.19], [3.6, 2.39, 25.47], [2.5, 0.96, 24.62], [0.77, 1.77, 23.89], [4.4, 3.93, 41.38], [0.21, 5.46, 40.4], [1.29, 3.93, 39.54], [3.59, 5.46, 39.02], [2.65, 3.93, 38.12], [1.73, 5.46, 37.23], [4.11, 3.93, 36.78], [0.28, 5.46, 35.87], [1.2, 3.93, 34.99], [3.58, 5.46, 34.53], [2.66, 3.93, 33.64], [1.73, 5.46, 32.75], [4.11, 3.93, 32.3], [0.28, 5.46, 31.41], [1.2, 3.93, 30.53], [3.58, 5.46, 30.07], [2.66, 3.93, 29.18], [1.74, 5.48, 28.27], [4.05, 3.97, 27.84], [0.33, 5.47, 26.9], [1.0, 3.82, 26.09], [3.96, 5.51, 25.22], [4.67, 3.72, 24.42], [1.69, 4.31, 23.86], [4.4, 7.0, 41.38], [0.21, 8.53, 40.4], [1.29, 7.0, 39.54], [3.59, 8.53, 39.02], [2.65, 7.0, 38.12], [1.73, 8.53, 37.23], [4.11, 7.0, 36.78], [0.28, 8.53, 35.87], [1.2, 7.0, 34.99], [3.58, 8.53, 34.53], [2.66, 7.0, 33.64], [1.73, 8.53, 32.75], [4.11, 7.0, 32.3], [0.28, 8.53, 31.41], [1.2, 7.0, 30.53], [3.58, 8.53, 30.07], [2.66, 7.0, 29.18], [1.74, 8.51, 28.27], [4.13, 7.0, 27.73], [0.34, 8.52, 26.85], [1.37, 6.96, 25.88], [3.71, 8.59, 25.43], [2.86, 7.02, 24.45], [1.81, 8.72, 23.82]], "largest_force_eV_per_A": 0.05}, "notes_on_the_results": {"warnings": ["The joined cell has rearranged, moving an atom of Mg in MgF₂ by 2.0 Å, and another search could end elsewhere.", "The crystals have begun to react or mix, and the values include that. These atoms have lost at least half of their shortest bonds to their own crystal, and are bonded to the other: 1 F of MgF₂ (from Mg to Al)."]}, "run_times": ["structure search with the learned potential PET-MAD and D3 (270 atoms): 986 s on 16 vCPUs (AMD EPYC).", "r²SCAN+rVV10 potentials and edges of a bulk crystal in our DFT code, 2 runs (6 to 10 atoms): 3 to 8 s each on 16 vCPUs (AMD EPYC).", "HSE06 band edges of a bulk crystal in our DFT code, 2 runs (6 to 10 atoms): 5 to 20 s each on 16 vCPUs (Intel Xeon).", "r²SCAN+rVV10 relaxation of a slab in our DFT code, 3 runs (120 to 270 atoms): 87 to 1,417 s each on 16 vCPUs (AMD EPYC).", "r²SCAN+rVV10 single point of a slab in our DFT code, 3 runs (120 to 270 atoms): 64 to 349 s each on 16 vCPUs (AMD EPYC)."]}